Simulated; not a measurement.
{"formula": "AgPS2", "space_group": "R-3", "property": "phonon spectrum", "method": {"name": "harmonic phonons by finite displacements in r²SCAN", "program": "The DFT code for the forces and phonopy 4.13 for the interpolation, with our own scripts for the force constants and sums", "known_error": "In our tests of r²SCAN on insulators without moments, the highest optical frequency at Γ, without any longitudinal shift, was typically 1.3% from the measured one (91 crystals) and the entropy at 298 K 1.2% (62), with nine in ten within about 6 and 4%, but one soft polar mode was 30% too low."}, "notes": ["The force constants are from frozen waves at 4 distinct wavevectors, on a superlattice that is at least 16 Å across.", "The LO–TO splitting is from Born charges and ε∞ found by perturbation theory with r²SCAN.", "The optical frequencies at Γ are without the shift of the longitudinal modes.", "The sums over the modes are given whether or not the crystal survives to each temperature, and leave out anharmonicity and thermal expansion.", "An instability between the calculated wavevectors could be missed, as could a weak one to a uniform strain.", "The Debye temperature is that of a Debye spectrum with the same mean frequency, and can lie far from the usual one, which rests on the sound waves.", "The dispersion's lines are in the reciprocal axes of the conventional cell, and run from Γ up to the wave that doubles the primitive cell. A point with * is interpolated, which is least sure for the lowest branches, and can make a real mode imaginary. At ζ = 0 the longitudinal modes have their shift for that direction.", "Wavevectors q are in the reciprocal axes of the conventional cell. After ≡ comes the shortest equivalent one.", "The remaining notes are on the crystal's structure and ground state.", "r²SCAN puts Cu's and Ag's filled d levels too high, so such a compound's gap is typically 0.6 to 1.1 eV too narrow, and can close."], "caution": "The crystal's structure or ground state is in some doubt; see the notes after the results.", "values": {"has_imaginary_modes": false, "highest_frequency_cm-1": 495, "optical_frequencies_at_gamma_cm-1": [37, 44, 44, 45, 49, 49, 51, 52, 52, 54, 62, 62, 68, 68, 74, 88, 88, 101, 102, 104, 104, 118, 122, 122, 127, 127, 141, 156, 156, 162, 162, 171, 172, 184, 184, 186, 186, 198, 198, 205, 205, 206, 210, 239, 240, 244, 244, 251, 251, 275, 275, 337, 339, 372, 372, 376, 376, 445, 448, 448, 448, 450, 450, 470, 470, 477, 477, 477, 484], "highest_longitudinal_frequency_at_gamma_cm-1": 487, "frequencies_at_zone_boundary_cm-1": {"q = (1/2, 0, 1/2)": [25, 31, 35, 40, 42, 42, 48, 49, 50, 52, 55, 56, 61, 61, 63, 66, 67, 72, 95, 97, 99, 102, 103, 103, 115, 119, 123, 125, 126, 133, 148, 153, 160, 165, 167, 177, 178, 182, 186, 190, 197, 202, 202, 208, 208, 210, 238, 240, 243, 248, 252, 257, 275, 277, 337, 340, 370, 376, 379, 380, 446, 446, 448, 448, 450, 451, 469, 471, 475, 480, 482, 486], "q = (0, 1/2, 1) ≡ (1/2, 1/2, 0)": [35, 37, 41, 41, 42, 43, 47, 50, 51, 53, 54, 57, 60, 62, 64, 66, 72, 72, 96, 98, 99, 100, 103, 106, 112, 113, 122, 125, 128, 129, 147, 150, 159, 159, 167, 176, 177, 183, 185, 186, 197, 203, 205, 205, 212, 213, 238, 238, 246, 250, 254, 255, 274, 277, 337, 341, 371, 372, 376, 389, 445, 445, 448, 448, 450, 450, 471, 473, 474, 477, 484, 488], "q = (0, 0, 3/2) ≡ (0, 1, 1/2)": [39, 39, 40, 40, 44, 47, 50, 50, 52, 54, 54, 61, 62, 62, 63, 63, 75, 76, 97, 97, 97, 103, 103, 103, 110, 118, 118, 120, 120, 129, 144, 144, 159, 159, 173, 176, 176, 182, 184, 184, 202, 202, 202, 211, 212, 212, 236, 238, 252, 252, 253, 253, 275, 277, 338, 341, 372, 372, 383, 383, 445, 445, 448, 448, 449, 450, 474, 475, 475, 475, 475, 495]}, "dispersion_cm-1": {"(ζ, 0, 0)": {"ζ = 0": [0, 0, 0, 37, 44, 44, 45, 49, 50, 51, 52, 52, 54, 62, 62, 68, 68, 74, 88, 94, 101, 102, 104, 104, 118, 122, 123, 127, 127, 141, 156, 156, 162, 162, 171, 172, 183, 183, 186, 187, 198, 198, 205, 206, 206, 210, 239, 240, 244, 251, 251, 251, 275, 275, 337, 339, 372, 376, 376, 389, 445, 448, 448, 448, 450, 452, 470, 470, 477, 477, 482, 484], "ζ = 3/4*": [34, 38, 40, 42, 42, 43, 47, 48, 52, 53, 54, 59, 60, 62, 64, 66, 70, 73, 96, 98, 101, 102, 103, 105, 111, 115, 117, 124, 127, 129, 147, 149, 158, 160, 170, 177, 179, 181, 184, 186, 199, 202, 204, 209, 210, 211, 236, 240, 246, 249, 255, 255, 274, 277, 337, 341, 371, 372, 380, 386, 445, 446, 448, 449, 449, 450, 471, 472, 475, 478, 480, 489], "ζ = 3/2": [35, 37, 41, 41, 42, 43, 47, 50, 51, 53, 54, 57, 60, 62, 64, 66, 72, 72, 96, 98, 99, 100, 103, 106, 112, 113, 122, 125, 128, 129, 147, 150, 159, 159, 167, 176, 177, 183, 185, 186, 197, 203, 205, 205, 212, 213, 238, 238, 246, 250, 254, 255, 274, 277, 337, 341, 371, 372, 376, 389, 445, 445, 448, 448, 450, 450, 471, 473, 474, 477, 484, 488]}, "(ζ, ζ, 0)": {"ζ = 0": [0, 0, 0, 37, 44, 44, 45, 49, 50, 51, 52, 52, 54, 62, 62, 68, 68, 74, 88, 94, 101, 102, 104, 104, 118, 122, 123, 127, 127, 141, 156, 156, 162, 162, 171, 172, 183, 183, 186, 187, 198, 198, 205, 206, 206, 210, 239, 240, 244, 251, 251, 251, 275, 275, 337, 339, 372, 376, 376, 389, 445, 448, 448, 448, 450, 452, 470, 470, 477, 477, 482, 484], "ζ = 1/3*": [28, 32, 40, 42, 43, 43, 47, 49, 52, 52, 53, 56, 59, 60, 65, 65, 68, 73, 95, 95, 100, 101, 103, 107, 113, 117, 121, 123, 128, 132, 150, 152, 158, 160, 169, 174, 179, 183, 185, 187, 198, 201, 203, 206, 210, 212, 238, 239, 245, 251, 253, 254, 275, 277, 337, 340, 371, 374, 376, 389, 446, 446, 448, 449, 450, 451, 470, 472, 475, 477, 484, 487], "ζ = 1/2": [35, 37, 41, 41, 42, 43, 47, 50, 51, 53, 54, 57, 60, 62, 64, 66, 72, 72, 96, 98, 99, 100, 103, 106, 112, 113, 122, 125, 128, 129, 147, 150, 159, 159, 167, 176, 177, 183, 185, 186, 197, 203, 205, 205, 212, 213, 238, 238, 246, 250, 254, 255, 274, 277, 337, 341, 371, 372, 376, 389, 445, 445, 448, 448, 450, 450, 471, 473, 474, 477, 484, 488]}, "(0, 0, ζ)": {"ζ = 0": [0, 0, 0, 37, 44, 44, 45, 49, 49, 51, 52, 52, 54, 62, 62, 68, 68, 76, 88, 88, 102, 104, 104, 105, 118, 122, 122, 127, 127, 141, 156, 156, 162, 162, 172, 177, 183, 183, 186, 186, 198, 198, 205, 205, 207, 210, 239, 241, 244, 244, 251, 251, 275, 275, 337, 339, 372, 372, 376, 376, 445, 448, 448, 449, 450, 450, 470, 470, 477, 477, 477, 487], "ζ = 3/4*": [37, 37, 39, 40, 40, 41, 49, 49, 51, 53, 53, 59, 60, 60, 60, 65, 65, 76, 96, 96, 102, 102, 103, 104, 113, 113, 121, 127, 127, 129, 148, 148, 161, 161, 170, 180, 180, 180, 184, 184, 200, 200, 203, 209, 209, 211, 236, 241, 246, 246, 256, 256, 274, 278, 337, 341, 371, 371, 381, 381, 446, 446, 447, 450, 450, 450, 470, 470, 479, 479, 479, 486], "ζ = 3/2": [39, 39, 40, 40, 44, 47, 50, 50, 52, 54, 54, 61, 62, 62, 63, 63, 75, 76, 97, 97, 97, 103, 103, 103, 110, 118, 118, 120, 120, 129, 144, 144, 159, 159, 173, 176, 176, 182, 184, 184, 202, 202, 202, 211, 212, 212, 236, 238, 252, 252, 253, 253, 275, 277, 338, 341, 372, 372, 383, 383, 445, 445, 448, 448, 449, 450, 474, 475, 475, 475, 475, 495]}}, "density_of_states": {"bin_width_cm-1": 25, "percent_of_modes": [1, 11, 14, 4, 10, 5, 6, 8, 7, 5, 5, 2, 0, 3, 3, 3, 0, 7, 5, 5]}, "mean_frequency_cm-1": 208, "mean_frequency_by_element_cm-1": {"Ag": 65, "P": 290, "S": 238}, "debye_temperature_of_the_mean_frequency_K": 399, "widest_gap_cm-1": 59, "branch_groups": [{"branches": 18, "range_cm-1": [0, 76], "kinetic_energy_percent": {"Ag": 83, "S": 12}}, {"branches": 22, "range_cm-1": [88, 190], "kinetic_energy_percent": {"S": 61, "P": 26, "Ag": 12}}, {"branches": 6, "range_cm-1": [197, 213], "kinetic_energy_percent": {"S": 82, "P": 14}}, {"branches": 6, "range_cm-1": [235, 257], "kinetic_energy_percent": {"S": 78, "P": 21}}, {"branches": 2, "range_cm-1": [274, 278], "kinetic_energy_percent": {"S": 89}}, {"branches": 2, "range_cm-1": [337, 341], "kinetic_energy_percent": {"S": 51, "P": 49}}, {"branches": 4, "range_cm-1": [370, 389], "kinetic_energy_percent": {"S": 53, "P": 47}}, {"branches": 6, "range_cm-1": [444, 452], "kinetic_energy_percent": {"P": 50, "S": 50}}, {"branches": 6, "range_cm-1": [469, 495], "kinetic_energy_percent": {"P": 52, "S": 48}}], "zero_point_energy_meV_per_atom": 38.6, "vibrational_free_energy_meV_per_atom": {"50 K": 38, "100 K": 33, "200 K": 13, "298 K": -17, "600 K": -151, "1000 K": -386}, "vibrational_entropy_J_per_K_mol_atoms": {"50 K": 5.6, "100 K": 13.2, "200 K": 25.1, "298 K": 33.5, "600 K": 49.9, "1000 K": 62.4}, "isochoric_heat_capacity_J_per_K_mol_atoms": {"50 K": 8.0, "100 K": 14.1, "200 K": 20.0, "298 K": 22.3, "600 K": 24.2, "1000 K": 24.7}, "isochoric_specific_heat_at_298_K_J_per_g_K": 0.44, "mean_on_site_force_constant_N_per_m": {"Ag": 35, "P": 195, "S": 137}, "rms_displacement_along_one_axis_at_298_K_Å": {"Ag": 0.163, "P": 0.12, "S": 0.125}, "rms_displacement_along_one_axis_at_0_K_Å": {"Ag": 0.054, "P": 0.055, "S": 0.057}, "rms_displacement_by_axis_at_298_K_Å": {"Ag": {"c": 0.169, "perpendicular to c": 0.16}, "P": {"c": 0.127, "perpendicular to c": 0.116}, "S": {"c": 0.144, "perpendicular to c": 0.114}}}, "structure": {"cell": {"a": 13.562, "c": 9.632}, "sites": [["Ag", "18f", 0.0061, 0.4163, 0.3172], ["P", "18f", 0.0421, 0.16, 0.2864], ["S", "18f", 0.0296, 0.444, 0.8322], ["S", "18f", 0.041, 0.1576, 0.8182]], "relaxed_in": "r²SCAN", "starting_structure": "a guess, made by putting other elements into another crystal's structure, and relaxing or resizing it with learned potentials"}, "ground_state": {"method": "r²SCAN", "program": "dft", "energy_above_hull_meV_per_atom": 68, "magnetic_order": "none"}, "notes_on_the_results": {"notes": ["The zone's boundary is listed only where a wave doubles the cell. The softest mode there has 61% of its kinetic energy on Ag, 27% on S and 12% on P.", "The remaining notes are on the crystal's structure and ground state.", "Learned potentials relaxed some other structures of this formula and put them higher, and DFT didn't calculate them, so one may still be lower."]}, "run_times": {"this_property": ["r²SCAN single point, 111 runs: from 14 s (24 atoms, 4×4×4 k-mesh) to 2.6 min (48 atoms, 32 k-points) on 16 vCPUs, summing to 2.4 h.", "r²SCAN DFPT permittivity and Born charges with their ground state (24 atoms, 28 k-points, further k-points of its own for the field's response): 46 s on 16 vCPUs (Intel Xeon).", "phonopy, phonon spectrum and thermal properties from given force constants (24 atoms): 5 s on 4 vCPUs (AMD EPYC).", "phonopy, phonon density of states from given force constants (24 atoms): 3 s on 4 vCPUs (AMD EPYC).", "phonopy, phonon dispersion from given force constants (24 atoms): 2 s on 4 vCPUs (AMD EPYC).", "Together these used 38 vCPU-hours."]}}